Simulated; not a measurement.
{"film": "amorphous In–Zn oxide (In:Zn = 2:1)", "defect": "one H in an oxygen vacancy", "series": "Single H atoms in oxygen vacancies in amorphous In–Zn oxide (In:Zn = 2:1), from site to site", "method": "Plane-wave PAW DFT in our DFT code, at the one k-point (¼, ¼, ¼) and at the film's own fixed lattice. r²SCAN found the structures, with the middle of a smooth cutoff at 330 eV in the searches and then at 540 eV. HSE06, DD-PBE0 and HISS are single points at those structures, at 510 eV. DD-PBE0 has 1/ε∞ = 0.246 of exact exchange, by the film's calculated ε∞, and HISS is a double range-separated hybrid. An even number of electrons was relaxed without spin, and then tested for a lower magnetic state in r²SCAN, but in the hybrids only at saddles with a narrow gap. \"HSE06, relaxed\" is no single point, but has each structure converged again in HSE06. At each charge DFT relaxed starting structures about the site, and for a full shell that stayed there a learned potential proposed more. The lowest form at the site was taken, which needn't be the lowest in the cell. Where hops were searched, it then settled, step by step, into any lower minimum that it reaches with its electrons kept, either over less than 0.2 eV or, if that minimum is no hop away, by a way no higher than its lowest hop. Values are for the settled form unless they say otherwise. Only forms with the H on metal were searched, and a hydroxyl beside trapped electrons may lie lower. Further electrons count as the defect's if a metal within 4.2 Å of the H has a good share of them, so their trap may be a new bond beside it. Some starts at −1 moved metals or an O by 1 to 3 Å to make room for one, and how fast such a form arises is unknown. The learned potential followed up only the first round of those starts, and only where that gave a new or lower form. A hop moves an O or H by over 1.5 Å to another site, or changes what an H is bonded to. It keeps any trapped electrons at every minimum and saddle on its way, and in r²SCAN has a barrier back of at least 0.15 eV. Its barrier is r²SCAN's highest saddle over the start, with no zero-point energy or correction for images. Where it has several, those within 0.1 eV of that one were tested too, and some lower ones, as where its prefactor is large. Its rate adds the waiting time over any of them that lengthens the wait by a quarter or more in some method. An untested one may still be the slowest. A rate is along that one way, and counts no time in any minimum but the start. A hop's end may fall further. A single hop may be undone, so these aren't the activation energies of diffusion. Climbing-image nudged elastic bands (NEBs) ran towards the likeliest neighbouring minima. A saddle was sought at each hump, and any that converged was relaxed down both sides, until saddles, or NEBs with no hump, joined the two ends, or a few rounds had run. The lowest hops found are given, with each sort of end in turn. Rates are from harmonic transition-state theory with quantum modes and no thermal expansion, times Skodje and Truhlar's tunnelling factor for a parabolic barrier. A prefactor is one saddle's rate divided by exp(−barrier/kT), so it includes the zero-point energy, which the barrier leaves out. Every method's rate has r²SCAN's prefactor, in which any other mode within 15 cm⁻¹ of zero counts as 15. The modes are the whole cell's, at the lower cutoff. Structures and charges are r²SCAN's. In, Ga and Zn count as bonded to O within 2.65, 2.35 and 2.5 Å, and to H within 2.45, 2.2 and 2.25. A bond to O is broken or made if it passes that by 0.15 Å on both sides. Coordinates are in Å from the O, the vacant site, the H or the middle of two H.", "film's_making": "The film is modelled by 8 cubic, periodic and stoichiometric cells of 168 atoms, with no surface and no hydrogen of their own. A learned potential cooled each from a melt, at 30 K/ps from 1,900 to 700 K, at no pressure. Most compositions were cooled more slowly, but those like this one then tend to crystallise. r²SCAN relaxed the cells to zero pressure, though a cube keeps a shear stress of about 1 GPa, and aged them: it put a vacancy (neutral, and +2) or a proton at each O, or a hydride beside each metal atom, relaxed, undid that and relaxed again, and kept any form that was over 0.04 eV lower with no O–O or metal–metal bond. A wider search can still find lower ones. A sputtered or ALD film isn't made so, and its structure may differ.", "known_errors": "At 34 sites r²SCAN's search was repeated with twice the effort and another seed. Of their 50 lowest barriers, 37 stayed within 0.05 eV. The rest moved by a median of 24%, and three several-fold, mostly as the defect began in another form. At the full cutoff and with opposite finite differences, 12 hops' r²SCAN prefactors moved by 0.08 of a decade (root mean square; 20%), but the harmonic approximation itself wasn't tested. Converged again in cells eight times as large, in r²SCAN at the lower cutoff, 61 barriers moved by 0.10 eV (root mean square; 12% of their mean), and most where the defect rearranges the film widely. Nine more had saddles whose filled level lay over r²SCAN's conduction edge or within 0.3 eV of it, and at least four of those ionised. Even with their electrons kept at the defect, the nine fell by 25% on average (17% in HSE06 at those structures), and two by over 75%. At the same structures, 31 r²SCAN barriers differed in VASP by 0.05 eV (root mean square; 6%). Against the RPA at the same structures, 36 barriers of defects with H were on average 12% lower in r²SCAN, and 7 to 8% in HSE06 and DD-PBE0, while HISS's scattered by 12%. For 24 of bare vacancies, the root mean square difference was 5% in HSE06 and DD-PBE0, 10% in r²SCAN and 14% in HISS.", "lab_check": "We found no measured barrier or rate that is known to be this defect's, so these values are unchecked. Models of films' anneals and transistors' drift that were built on like calculations have missed their tests against measurements.", "cell": {"atoms": "In48 Zn24 O96", "side_Å": 13.0, "film's_density_g/cm³": 6.48}, "site": "cell 2, site 166 (In3Zn), an O that was chosen at random, apart from its cell's others", "charges": [{"charge": "+1", "start": {"vacant_O_site_in_the_perfect_film": {"its_metals_(and_how_many_O_each_has)": "Zn at 1.91 Å (4 O), In at 2.14 Å (5 O), In at 2.16 Å (6 O), In at 2.21 Å (5 O)", "Bader_charge_e": -1.3, "electron's_potential_energy_over_the_mean_at_O_eV": 0.1}, "hydrogen_is": "H on metal", "hydrogen": [{"nearest_O_Å": 2.491, "its_metals": "Zn at 1.62 Å (3 O), In at 2.13 Å (5 O), In at 2.23 Å (5 O)", "Bader_charge_e": -0.48}]}, "search": "36 relaxations at neighbouring places, 18 NEBs and 28 saddles", "ionising": "It can give electrons to the conduction band, as it becomes a hydroxyl. In r²SCAN the lowest such way found has its top 0.96 eV over the start. That is only an upper bound, and has no rate, since the band lies well over its true edge at this k-point. That way is lower than any hop that was found at this charge, so in r²SCAN it would probably ionise first.", "hops": [{"hop": "H moves among the metals", "saddles_on_the_way": 1, "H_moves_Å": [2.98], "film's_change": {"furthest_move": "O by 0.68 Å", "move_over_0.5_Å": "1 O", "bonds_broken": "1 In–O", "bonds_made": "1 Zn–O"}, "saddle": {"its_unstable_mode_moves_most": "H", "hydrogen": [{"nearest_O_Å": 2.387, "its_metals": "Zn at 1.67 Å (3 O), In at 2.41 Å (5 O)", "Bader_charge_e": -0.4}], "atoms_within_3.5_Å_of_the_moving_H_xyz": "H 0.00 0.00 0.00; Zn -1.45 0.69 0.47; O 1.88 1.20 0.86; In 0.87 -0.02 -2.25; O -2.39 -1.01 -0.06; O -1.20 2.55 -0.29; In 1.01 0.61 2.59; O -1.30 0.36 -2.57; O 0.43 -2.11 -2.11; Zn 3.25 0.15 0.15; In -2.02 -1.68 -2.08; O 0.70 -1.41 2.99; O -0.53 -3.31 0.58; In 1.47 -3.04 -0.51", "imaginary_wavenumber_cm⁻¹": 259}, "end": {"hydrogen_is": "H on metal", "hydrogen": [{"nearest_O_Å": 2.535, "its_metals": "In at 1.77 Å (4 O)", "Bader_charge_e": -0.36}]}, "end_over_the_start_eV": {"r²SCAN": 0.78, "HSE06": 0.77, "DD-PBE0": 0.77, "HISS": 0.8, "HSE06, relaxed": 0.77}, "barrier_eV": {"r²SCAN": 1.0, "HSE06": 1.06, "DD-PBE0": 1.06, "HISS": 1.12, "HSE06, relaxed": 1.06}, "barrier's_range_across_methods": {"eV": 0.12, "percent_of_their_mean": 12}, "zero-point_change_eV": -0.05, "rates": {"100 °C": {"prefactor_THz": 51.0, "log10_of_the_rate_per_second": {"r²SCAN": 0.3, "HSE06": -0.6, "DD-PBE0": -0.6, "HISS": -1.4, "HSE06, relaxed": -0.5}, "range_in_decades": 1.6, "H's_rate_over_D's": 1.6}, "250 °C": {"prefactor_THz": 40.0, "log10_of_the_rate_per_second": {"r²SCAN": 4.0, "HSE06": 3.4, "DD-PBE0": 3.4, "HISS": 2.8, "HSE06, relaxed": 3.4}, "range_in_decades": 1.2, "H's_rate_over_D's": 1.4}, "400 °C": {"prefactor_THz": 35.0, "log10_of_the_rate_per_second": {"r²SCAN": 6.1, "HSE06": 5.6, "DD-PBE0": 5.6, "HISS": 5.2, "HSE06, relaxed": 5.6}, "range_in_decades": 0.9, "H's_rate_over_D's": 1.3}}}, {"hop": "from H on metal to a hydroxyl", "saddles_on_the_way": 1, "H_moves_Å": [3.05], "film's_change": {"furthest_move": "O by 0.95 Å", "move_over_0.5_Å": "3 O and 1 In", "bonds_broken": "3 In–O", "bonds_made": "1 In–O and 1 Zn–O"}, "saddle": {"its_unstable_mode_moves_most": "H", "hydrogen": [{"nearest_O_Å": 1.623, "its_metals": "Zn at 1.63 Å (3 O), In at 1.96 Å (4 O)", "Bader_charge_e": -0.09}], "atoms_within_3.5_Å_of_the_moving_H_xyz": "H 0.00 0.00 0.00; O -0.64 1.26 -0.79; Zn -1.47 -0.54 0.46; In 0.97 -0.45 1.64; O 2.36 0.14 0.25; O 0.72 1.71 1.92; Zn -0.43 2.76 0.58; O -1.89 -2.10 -0.57; O -2.50 0.85 1.20; In -0.42 1.47 -2.91; O -0.63 -0.70 -3.17; In 2.52 2.15 0.79; In -2.95 1.64 -0.77", "imaginary_wavenumber_cm⁻¹": 988}, "end": {"hydrogen_is": "a hydroxyl", "hydrogen": [{"nearest_O_Å": 0.991, "next_O_Å": 1.76, "between_those_O_Å": 2.72, "nearest_O's_metals": "Zn at 2.19 Å (3 O), In at 2.21 Å (6 O), Zn at 2.24 Å (5 O)", "Bader_charge_e": 0.6}], "trapped_electrons": {"of_the_highest_filled_level": "In with 4 O has 15% (and gains 0.58 e), Zn with 3 O has 15% (and gains 0.36 e)", "closest_of_those_metals": "In–Zn at 2.57 Å, against 3.12 in the perfect film"}}, "end_over_the_start_eV": {"r²SCAN": -0.38, "HSE06": -0.46, "DD-PBE0": -0.44, "HISS": -0.29, "HSE06, relaxed": -0.47}, "barrier_eV": {"r²SCAN": 1.6, "HSE06": 1.66, "DD-PBE0": 1.67, "HISS": 1.81, "HSE06, relaxed": 1.65}, "barrier's_range_across_methods": {"eV": 0.21, "percent_of_their_mean": 13}, "zero-point_change_eV": -0.04, "rates": {"100 °C": {"prefactor_THz": 170.0, "log10_of_the_rate_per_second": {"r²SCAN": -7.4, "HSE06": -8.1, "DD-PBE0": -8.2, "HISS": -10.2, "HSE06, relaxed": -8.1}, "range_in_decades": 2.8, "H's_rate_over_D's": 2.2}, "250 °C": {"prefactor_THz": 110.0, "log10_of_the_rate_per_second": {"r²SCAN": -1.4, "HSE06": -1.9, "DD-PBE0": -2.0, "HISS": -3.4, "HSE06, relaxed": -1.9}, "range_in_decades": 2.0, "H's_rate_over_D's": 1.7}, "400 °C": {"prefactor_THz": 95.0, "log10_of_the_rate_per_second": {"r²SCAN": 2.0, "HSE06": 1.6, "DD-PBE0": 1.5, "HISS": 0.4, "HSE06, relaxed": 1.6}, "range_in_decades": 1.6, "H's_rate_over_D's": 1.6}}, "notes": ["At the end, in r²SCAN, the highest filled level lies over the conduction edge or within 0.3 eV of it, so in a larger cell the band may take its electrons."]}]}], "note_on_the_runs": "A run of rough relaxations has up to four, with the time of all and the steps of the longest.", "run_times": ["rough r²SCAN relaxations of a search, in our DFT code, 9 runs (168 atoms): 417 to 744 s each on 4 vCPUs (AMD EPYC).", "rough r²SCAN bands, with their saddles and descents, in our DFT code, 18 runs (168 atoms): 176 to 1,510 s each on 8 vCPUs (AMD EPYC).", "r²SCAN saddle search and single point, in our DFT code, 3 runs (168 atoms): 198 to 332 s each on 8 vCPUs (AMD EPYC).", "single points in HSE06, DD-PBE0, HISS, with the search for lower states, in our DFT code, 4 runs (168 atoms): 50 to 95 s each on one H200.", "HSE06 saddle search and single point, in our DFT code, 2 runs (168 atoms): 30 to 33 s each on one H200.", "r²SCAN relaxation and single point, in our DFT code, 2 runs (168 atoms): 152 to 187 s each on 8 vCPUs (AMD EPYC).", "HSE06 relaxation and single point, in our DFT code, 2 runs (168 atoms): 25 to 31 s each on one H200.", "the whole cell's rough r²SCAN force constants, by finite differences, in our DFT code, 3 runs (168 atoms): 180 to 201 s each on one H200."]}